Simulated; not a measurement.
{"material": "P6/mmm TaB₂(10-11) on R-3 Zn₂SiO₄(21-31)", "family": "metals on semiconductors and insulators", "design": {"substrate": "Zn2SiO4", "film": "TaB2", "fit": 1}, "method": "One abrupt interface between two stoichiometric slabs in vacuum, at 0 K, with the film strained to the substrate. Indices are on the axes of each space group's standard setting. Each crystal was relaxed beforehand in r²SCAN+rVV10 in VASP. The learned potential PET-MAD ranked its faces and endings, and with D3 chose the arrangement, and but for magnetic metals and some other magnets set the film's thinning and inner displacements and each slab's far face, which DFT holds as they are. r²SCAN+rVV10 in our DFT code (PAW, 480 eV, dipole correction) relaxed up to 6 Å on each side of the interface, and the same atoms of each slab alone, for up to three pairs of endings. The values are those of the pair with the highest work of separation less the cost of its two cuts, which is the potential's less what the bare slabs gain in DFT. Band edges are those of the unstrained bulk crystals in HSE06, plus any spin–orbit shift from r²SCAN in VASP, lined up by the atoms' potentials in each slab's middle, and followed to the interface along any field there.", "check_against_measurements": {"summary": "The barriers were compared with published measurements on 249 pairs, whatever face was measured and with a pair's two barriers related by its measured gap, and were 0.45 eV off for electrons and 0.53 for holes (root mean square), with the largest misses on wide gaps. Their differences between two substrates under one metal beat predicting none, though for electrons only narrowly without the gaps of over 5 eV, but those between two metals on one substrate didn't: they were 0.44 eV off against 0.38, though 70% of those measured at 0.2 eV or more had the right sign. The works were compared with those of 62 pairs, mostly from liquid drops on ceramics or glass and then raised by 28% (the median by which the solid metals' calculated surface energies exceed their liquids' measured surface tensions), and were 0.76 J/m² too high on average, most of all on nitrides, SiC and diamond, and their differences were worse than predicting none (1.04 against 0.54 J/m²). The dipole is unchecked. Where two metals' barriers were calculated to differ by 0.65 eV or more, the measured difference was typically a third of that, so a ranking of metals is the calculation's, and may not hold in real contacts. The 25 electron barriers that were calculated at 0.6 eV or less, with 1.5 eV or more for holes, were 0.5 eV too low on average. About a fifth of the library was added after this comparison: most of its magnets, ordered alloys and semimetals, every crystal of over 24 atoms, and those with Pr, Nd or a noble gas. Eleven electron barriers with those metals, seven of them Cr's, were then 0.77 eV off, or 0.43 without Cr on BN, which was 2.2 eV too low. Three more were stopped unfinished.", "properties": {"electron barrier": {"bar": "missed, with an error in a change of substrate of 0.63 eV, against a bar of 0.40 and 1.31 for predicting no change", "least_change_taken_as_resolved": "0.65 eV"}, "hole barrier": {"bar": "missed, with an error in a change of substrate of 0.80 eV, against a bar of 0.40 and 1.71 for predicting no change", "least_change_taken_as_resolved": "0.8 eV"}}, "failed": {"a barrier's change between two metals on one substrate": "an error of 0.44 eV, against a bar of 0.40 and 0.38 for predicting no change", "work of separation": "an error in a change of 1.04 J/m², against a bar of 0.45 and 0.54 for predicting no change"}}, "known_limit": "Against measurements of liquid metals on crystals with a gap, this method's works of separation did worse than predicting no change. They are those of ideal, clean faces, and can be many times the measured ones, above all on diamond, SiC and nitrides.", "warnings": ["Only those faces of Zn₂SiO₄ that have small cells were tried, so it may have one of lower energy.", "Nothing tests how far the two crystals would react in time, or whether this interface could be grown. Other faces, endings or oxygen contents can give very different values."], "caution": "Some of these results are doubtful; see the notes after them.", "substrate": {"formula": "Zn2SiO4", "space_group": "R-3", "lattice_lengths_A": [13.916, 13.916, 9.281], "face": "(21-31)", "cells_in_the_ending": 1, "outer_planes_before_relaxing": "Zn₂, Zn₂O₄ at 0.5 Å, ZnO₃ at 0.9 Å, ZnO at 1.1 Å (the cut goes through a plane of Zn₃, and leaves it partly filled, with Zn₂)", "on_the_relaxed_bare_face": "each element's outermost atom lies at a depth of 0.0 Å for O, 0.4 Å for Zn and 1.0 Å for Si", "hse06_gap_eV": 4.85, "r2scan_rvv10_gap_without_spin_orbit_coupling_eV": 3.43, "spin_orbit_coupling_included": true, "bare_ionisation_energy_eV": 8.43, "bare_electron_affinity_eV": 3.58}, "film": {"formula": "TaB2", "space_group": "P6/mmm", "lattice_lengths_A": [3.082, 3.082, 3.31], "face": "(10-11)", "cells_in_the_ending": 1, "outer_planes_before_relaxing": "B, Ta at 0.3 Å, B at 0.7 Å, B at 2.1 Å", "on_the_relaxed_bare_face": "each element's outermost atom lies at a depth of 0.0 Å for B and 0.4 Å for Ta", "note": "The lattice lengths are the unstrained crystal's, and the bare levels the strained film's.", "bare_work_function_eV": 4.49}, "fit": "10 cells of TaB₂(10-11) on 1 of Zn₂SiO₄(21-31), with [4-51-3] along [1-10-1], in 126.9 Å² and 390 atoms; the film is strained by −0.9% and −2.3% in the plane and +0.7% along its normal", "values": {"electron_barrier_eV": 1.45, "hole_barrier_eV": 3.4, "work_of_separation_J_per_m2": 1.34, "shortest_distance_across_A": 2.06, "interface_dipole_eV": -0.54}, "standard_errors": {}, "definitions": {"electron_barrier_eV": "The substrate's conduction edge less the Fermi level.", "hole_barrier_eV": "The Fermi level less the substrate's valence edge.", "work_of_separation_J_per_m2": "The energy to part the interface into two relaxed slabs, with the film still strained.", "shortest_distance_across_A": "The shortest distance between an atom of the substrate and one of the film.", "interface_dipole_eV": "How far joining raises the film's levels against the substrate's, from where a common vacuum level puts them."}, "search": ["the learned potential PET-MAD, with D3's dispersion, relaxed 32 placings, and has a work of separation of 1.53 J/m² for this one", "Zn₂SiO₄ ends, before relaxing and in one cell of its face, in Zn₂, Zn₂O₄ at 0.5 Å, ZnO₃ at 0.9 Å, ZnO at 1.1 Å (the cut goes through a plane of Zn₃, and leaves it partly filled, with Zn₂)", "TaB₂ ends, before relaxing and in one cell of its face, in B, Ta at 0.3 Å, B at 0.7 Å, B at 2.1 Å"], "other_endings": [], "bonding": "shortest distance across 2.06 Å (Ta–O, the film's atom first); contacts within 1.17 times their covalent radii and 0.7 Å of both atoms' shortest: Ta–O 4.7 per nm² at 2.06–2.74 Å, B–Zn 3.9 per nm² at 2.10–2.23 Å, Ta–Zn 0.8 per nm² at 2.96 Å", "structure": {"cell_A": [[8.61, 0.0, 0.0], [0.698, 14.738, 0.0], [0.0, 0.0, 46.08]], "symbols": "Zn Zn O O O Zn O Zn O O O Zn O Zn Si Si O O O O Si Si O O O O Si Si Zn O Zn O O O Zn O Zn O O O Zn Zn Zn Zn O O O Zn O Zn O O O Zn O Zn Si Si O O O O Si Si O O O O Si Si Zn O Zn O O O Zn O Zn O O O Zn Zn Zn Zn O O O Zn O Zn O O O Zn O Zn Si Si O O O O Si Si O O O O Si Si Zn O Zn O O O Zn O Zn O O O Zn Zn Zn Zn O O O Zn O Zn O O O Zn O Zn Si Si O O O O Si Si O O O O Si Si Zn O Zn O O O Zn O Zn O O O Zn Zn Zn Zn O O O Zn O Zn O O O Zn O Zn Si Si O O O O Si Si O O O O Si Si Zn O Zn O O O Zn O Zn O O O Zn Zn B Ta B B Ta B B Ta B B Ta B B Ta B B Ta B B Ta B B Ta B B Ta B B Ta B B Ta B B Ta B B Ta B B Ta B B Ta B B Ta B B Ta B B Ta B B Ta B B Ta B B Ta B B Ta B B Ta B B Ta B B Ta B B Ta B B Ta B B Ta B B Ta B B Ta B B Ta B B Ta B B Ta B B Ta B B Ta B B Ta B B Ta B B Ta B B Ta B B Ta B B Ta B B Ta B B Ta B B Ta B B Ta B B Ta B B Ta B B Ta B B Ta B B Ta B B Ta B B Ta B B Ta B B Ta B B Ta B B Ta B B Ta B B Ta B B Ta B B Ta B", "substrate_atoms": 210, "positions_from_the_learned_potential_A": [[7.27, 10.04, 7.49], [0.17, 2.16, 7.26], [7.82, 0.3, 7.01], [1.21, 3.75, 7.21], [7.14, 8.38, 6.92], [6.03, 0.0, 7.43], [4.54, 7.96, 7.29], [2.92, 7.16, 7.62], [1.68, 13.05, 7.33], [5.34, 13.55, 7.47], [7.08, 3.22, 7.74], [7.74, 5.02, 7.94], [1.41, 8.21, 7.75], [2.54, 11.67, 8.13], [5.99, 7.81, 7.91], [0.97, 14.28, 8.05], [6.98, 11.64, 8.26], [1.17, 0.85, 8.42], [6.33, 6.25, 8.33], [3.18, 5.38, 8.35], [1.85, 4.43, 8.54], [5.53, 12.41, 8.57], [4.32, 11.29, 8.61], [1.19, 10.54, 9.0], [5.83, 1.23, 8.95], [0.62, 5.41, 9.03], [6.52, 2.67, 9.18], [1.4, 8.9, 9.19], [4.87, 5.45, 9.37], [6.03, 8.81, 9.28], [8.43, 11.81, 9.6], [8.85, 13.69, 9.44], [2.22, 3.35, 9.7], [5.39, 3.65, 9.83], [4.41, 9.73, 9.85], [2.85, 8.62, 9.93], [0.98, 1.91, 10.02], [8.89, 8.29, 10.21], [5.68, 13.02, 10.08], [7.79, 2.65, 10.21], [5.36, 0.14, 10.47], [8.83, 6.4, 10.62], [3.81, 2.96, 10.73], [7.22, 9.05, 10.82], [4.87, 6.45, 11.07], [7.71, 10.92, 11.17], [3.84, 1.08, 11.2], [3.16, 7.33, 11.34], [1.24, 0.62, 11.42], [9.06, 14.15, 11.37], [7.31, 5.6, 11.52], [1.81, 5.99, 11.65], [4.38, 10.48, 11.74], [5.05, 12.32, 11.77], [6.72, 0.33, 11.82], [7.66, 3.73, 11.84], [2.69, 0.44, 12.14], [6.09, 6.48, 12.16], [3.45, 3.97, 12.34], [6.65, 8.0, 12.36], [3.66, 13.58, 12.41], [9.2, 12.61, 12.6], [7.94, 11.57, 12.65], [2.07, 4.77, 12.69], [0.8, 3.73, 12.75], [6.35, 2.75, 12.93], [3.35, 8.34, 12.98], [6.56, 12.37, 13.0], [3.91, 9.85, 13.19], [6.62, 1.16, 13.21], [2.35, 12.62, 13.5], [2.55, 1.25, 13.55], [4.95, 4.0, 13.57], [5.65, 5.82, 13.59], [8.21, 10.37, 13.72], [2.72, 10.75, 13.86], [0.92, 2.22, 13.98], [8.05, 0.97, 13.99], [6.87, 9.0, 14.02], [5.45, 0.52, 14.14], [2.29, 5.44, 14.17], [5.16, 9.88, 14.24], [2.77, 7.29, 14.51], [6.18, 13.38, 14.61], [1.18, 10.06, 14.82], [3.9, 1.41, 14.92], [2.21, 13.56, 15.2], [4.38, 3.26, 15.27], [1.22, 8.18, 15.3], [9.1, 14.44, 15.41], [7.23, 7.73, 15.45], [5.75, 6.48, 15.45], [4.64, 12.69, 15.57], [7.77, 13.06, 15.71], [1.02, 2.88, 15.84], [1.72, 4.71, 15.86], [4.12, 7.45, 15.89], [5.02, 10.82, 15.93], [8.66, 7.54, 16.23], [3.45, 13.59, 16.25], [0.81, 11.07, 16.43], [3.32, 0.36, 16.45], [0.32, 5.95, 16.5], [5.87, 4.97, 16.69], [4.6, 3.93, 16.74], [8.04, 11.87, 16.78], [6.77, 10.83, 16.84], [3.71, 9.85, 17.02], [8.63, 0.7, 17.07], [3.22, 4.73, 17.09], [0.58, 2.22, 17.28], [3.98, 8.26, 17.3], [7.63, 4.98, 17.59], [8.52, 8.35, 17.64], [2.31, 11.1, 17.66], [3.01, 12.93, 17.68], [4.88, 2.74, 17.81], [8.0, 3.12, 17.95], [6.89, 9.32, 18.07], [5.41, 8.07, 18.08], [3.54, 1.36, 18.11], [2.81, 7.62, 18.23], [8.26, 12.55, 18.26], [1.82, 2.24, 18.33], [8.74, 14.39, 18.6], [2.85, 5.74, 18.7], [6.46, 2.43, 18.91], [1.26, 8.51, 19.01], [7.48, 5.93, 19.29], [1.74, 10.36, 19.36], [6.5, 0.54, 19.39], [5.77, 6.8, 19.5], [3.9, 0.1, 19.54], [3.11, 13.59, 19.54], [1.31, 5.05, 19.66], [4.43, 5.43, 19.8], [6.99, 9.98, 19.93], [7.69, 11.81, 19.95], [1.49, 14.56, 19.98], [1.68, 3.19, 20.02], [6.02, 14.64, 20.32], [8.73, 5.95, 20.34], [6.08, 3.44, 20.52], [0.68, 7.46, 20.54], [6.29, 13.05, 20.59], [3.23, 12.07, 20.78], [1.97, 11.04, 20.83], [4.7, 4.23, 20.87], [3.44, 3.2, 20.92], [0.38, 2.22, 21.11], [5.99, 7.81, 21.16], [0.59, 11.83, 21.18], [6.56, 9.31, 21.35], [0.62, 0.63, 21.38], [5.01, 12.01, 21.61], [5.24, 0.72, 21.72], [7.56, 3.45, 21.82], [8.28, 5.31, 21.8], [2.27, 9.82, 21.88], [5.33, 10.17, 21.99], [3.56, 1.6, 22.0], [2.07, 0.4, 22.09], [0.89, 8.49, 22.21], [8.07, 0.04, 22.36], [4.93, 4.92, 22.32], [7.82, 9.43, 22.37], [5.55, 6.7, 22.75], [8.82, 12.89, 22.79], [3.87, 9.31, 22.92], [6.53, 1.0, 23.14], [4.92, 13.02, 23.26], [6.86, 2.89, 23.61], [3.81, 7.39, 23.4], [3.14, 13.74, 23.32], [1.21, 7.34, 23.79], [8.39, 6.01, 23.64], [7.37, 12.35, 23.98], [1.86, 12.37, 23.78], [3.68, 2.16, 23.86], [4.05, 4.02, 23.79], [6.92, 7.26, 24.08], [7.77, 10.47, 24.01], [2.63, 6.69, 24.28], [6.01, 13.14, 24.46], [3.55, 10.33, 24.52], [6.48, 14.7, 24.65], [2.49, 5.07, 24.29], [8.18, 4.71, 25.06], [6.8, 3.84, 24.96], [2.16, 11.13, 24.77], [0.96, 10.06, 24.71], [6.24, 9.71, 24.9], [3.2, 14.73, 24.99], [5.5, 4.85, 24.87], [2.74, 1.6, 25.1], [6.77, 8.25, 25.35], [1.38, 4.18, 25.86], [2.83, 7.05, 25.88], [4.85, 10.54, 25.99], [5.27, 12.55, 25.82], [6.49, 2.93, 26.27], [1.38, 2.4, 25.25], [1.44, 8.61, 25.99], [8.09, 8.5, 26.28], [5.65, 1.1, 26.16], [5.65, 7.68, 26.37], [2.38, 11.67, 26.31], [3.76, 1.83, 26.37], [3.4, 13.41, 26.34], [4.7, 5.99, 26.17], [2.18, 7.76, 39.16], [1.68, 5.48, 38.73], [0.54, 7.59, 38.94], [8.64, 8.55, 37.08], [2.21, 7.71, 36.73], [1.09, 9.8, 36.41], [1.21, 6.37, 35.01], [8.7, 8.46, 34.66], [2.27, 7.6, 34.31], [1.75, 8.57, 32.92], [1.29, 6.23, 32.57], [8.78, 8.32, 32.21], [2.95, 6.37, 30.81], [1.82, 8.46, 30.45], [1.35, 6.14, 30.14], [0.83, 7.08, 28.58], [2.99, 6.27, 28.43], [1.88, 8.39, 28.11], [1.53, 12.18, 39.16], [1.03, 9.9, 38.73], [8.5, 12.02, 38.94], [7.99, 12.97, 37.08], [1.55, 12.13, 36.73], [9.04, 14.22, 36.41], [0.55, 10.8, 35.01], [8.04, 12.88, 34.66], [1.62, 12.02, 34.31], [1.1, 12.99, 32.92], [0.64, 10.65, 32.56], [8.12, 12.73, 32.24], [2.29, 10.77, 30.8], [1.17, 12.87, 30.54], [0.7, 10.54, 30.09], [8.79, 11.52, 28.5], [2.36, 10.74, 28.36], [1.19, 12.86, 28.17], [0.18, 1.86, 39.16], [8.98, 14.32, 38.73], [7.15, 1.7, 38.94], [6.64, 2.65, 37.08], [0.2, 1.81, 36.73], [7.7, 3.9, 36.41], [7.81, 0.48, 35.01], [6.69, 2.56, 34.66], [0.27, 1.7, 34.31], [8.36, 2.67, 32.92], [7.9, 0.33, 32.59], [6.77, 2.42, 32.23], [0.95, 0.47, 30.86], [8.43, 2.55, 30.52], [7.96, 0.24, 30.19], [7.47, 1.18, 28.61], [1.01, 0.36, 28.56], [8.51, 2.45, 28.16], [8.14, 6.28, 39.16], [7.63, 4.0, 38.73], [6.5, 6.12, 38.94], [5.99, 7.07, 37.08], [8.16, 6.24, 36.73], [7.04, 8.32, 36.41], [7.16, 4.9, 35.01], [6.04, 6.99, 34.66], [8.23, 6.12, 34.31], [7.71, 7.09, 32.92], [7.24, 4.76, 32.57], [6.12, 6.84, 32.22], [0.28, 4.88, 30.84], [7.77, 6.97, 30.5], [7.29, 4.63, 30.15], [6.78, 5.58, 28.52], [0.35, 4.77, 28.53], [7.84, 6.82, 28.17], [7.49, 10.71, 39.16], [6.98, 8.43, 38.73], [5.85, 10.54, 38.94], [5.34, 11.49, 37.08], [7.51, 10.66, 36.73], [6.39, 12.74, 36.41], [6.51, 9.32, 35.01], [5.39, 11.41, 34.66], [7.58, 10.55, 34.31], [7.06, 11.52, 32.92], [6.59, 9.18, 32.56], [5.47, 11.26, 32.22], [8.25, 9.3, 30.8], [7.13, 11.38, 30.5], [6.66, 9.07, 30.12], [6.15, 10.04, 28.56], [8.28, 9.16, 28.37], [7.18, 11.32, 28.1], [6.14, 0.39, 39.16], [6.33, 12.85, 38.73], [4.5, 0.23, 38.94], [3.99, 1.18, 37.08], [6.16, 0.34, 36.73], [5.04, 2.43, 36.41], [5.86, 13.74, 35.01], [4.04, 1.09, 34.66], [6.23, 0.23, 34.31], [5.71, 1.2, 32.92], [5.94, 13.6, 32.58], [4.13, 0.95, 32.23], [7.6, 13.72, 30.86], [5.78, 1.08, 30.49], [6.0, 13.49, 30.18], [5.48, 14.45, 28.67], [7.67, 13.61, 28.56], [5.87, 0.91, 28.18], [5.49, 4.81, 39.16], [4.98, 2.53, 38.73], [3.85, 4.65, 38.94], [3.34, 5.6, 37.08], [5.51, 4.76, 36.73], [4.39, 6.85, 36.41], [4.51, 3.43, 35.01], [3.39, 5.51, 34.66], [5.58, 4.65, 34.31], [5.06, 5.62, 32.92], [4.59, 3.29, 32.57], [3.47, 5.37, 32.21], [6.24, 3.4, 30.82], [5.12, 5.5, 30.46], [4.65, 3.16, 30.11], [4.11, 4.12, 28.58], [6.35, 3.27, 28.38], [5.16, 5.35, 28.1], [4.84, 9.23, 39.16], [4.33, 6.95, 38.73], [3.2, 9.07, 38.94], [2.69, 10.02, 37.08], [4.86, 9.18, 36.73], [3.74, 11.27, 36.41], [3.86, 7.85, 35.01], [2.74, 9.93, 34.66], [4.93, 9.07, 34.31], [4.4, 10.04, 32.92], [3.94, 7.71, 32.56], [2.82, 9.79, 32.21], [5.6, 7.83, 30.83], [4.48, 9.92, 30.44], [4.01, 7.61, 30.11], [3.49, 8.6, 28.58], [5.67, 7.72, 28.43], [4.53, 9.86, 28.04], [4.18, 13.65, 39.16], [3.68, 11.37, 38.73], [2.55, 13.49, 38.94], [2.04, 14.44, 37.08], [4.21, 13.61, 36.73], [2.39, 0.95, 36.41], [3.21, 12.27, 35.01], [2.09, 14.36, 34.66], [4.27, 13.49, 34.31], [3.75, 14.46, 32.92], [3.29, 12.12, 32.57], [2.17, 14.21, 32.24], [4.94, 12.24, 30.83], [3.83, 14.35, 30.52], [3.35, 12.01, 30.14], [2.81, 13.01, 28.72], [5.05, 12.17, 28.47], [3.87, 14.25, 28.18], [2.83, 3.34, 39.16], [2.33, 1.06, 38.73], [1.2, 3.17, 38.94], [0.69, 4.12, 37.08], [2.86, 3.29, 36.73], [1.74, 5.38, 36.41], [1.86, 1.95, 35.01], [0.74, 4.04, 34.66], [2.92, 3.18, 34.31], [2.4, 4.15, 32.92], [1.94, 1.81, 32.58], [0.82, 3.9, 32.23], [3.6, 1.94, 30.84], [2.48, 4.03, 30.48], [2.02, 1.72, 30.16], [1.49, 2.67, 28.57], [3.66, 1.82, 28.4], [2.49, 3.96, 28.03]], "relaxed_positions_A": [[7.27, 10.04, 7.49], [0.17, 2.16, 7.26], [7.82, 0.3, 7.01], [1.21, 3.75, 7.21], [7.14, 8.38, 6.92], [6.03, 0.0, 7.43], [4.54, 7.96, 7.29], [2.92, 7.16, 7.62], [1.68, 13.05, 7.33], [5.34, 13.55, 7.47], [7.08, 3.22, 7.74], [7.74, 5.02, 7.94], [1.41, 8.21, 7.75], [2.54, 11.67, 8.13], [5.99, 7.81, 7.91], [0.97, 14.28, 8.05], [6.98, 11.64, 8.26], [1.17, 0.85, 8.42], [6.33, 6.25, 8.33], [3.18, 5.38, 8.35], [1.85, 4.43, 8.54], [5.53, 12.41, 8.57], [4.32, 11.29, 8.61], [1.19, 10.54, 9.0], [5.83, 1.23, 8.95], [0.62, 5.41, 9.03], [6.52, 2.67, 9.18], [1.4, 8.9, 9.19], [4.87, 5.45, 9.37], [6.03, 8.81, 9.28], [8.43, 11.81, 9.6], [8.85, 13.69, 9.44], [2.22, 3.35, 9.7], [5.39, 3.65, 9.83], [4.41, 9.73, 9.85], [2.85, 8.62, 9.93], [0.98, 1.91, 10.02], [8.89, 8.29, 10.21], [5.68, 13.02, 10.08], [7.79, 2.65, 10.21], [5.36, 0.14, 10.47], [8.83, 6.4, 10.62], [3.81, 2.96, 10.73], [7.22, 9.05, 10.82], [4.87, 6.45, 11.07], [7.71, 10.92, 11.17], [3.84, 1.08, 11.2], [3.16, 7.33, 11.34], [1.24, 0.62, 11.42], [9.06, 14.15, 11.37], [7.31, 5.6, 11.52], [1.81, 5.99, 11.65], [4.38, 10.48, 11.74], [5.05, 12.32, 11.77], [6.72, 0.33, 11.82], [7.66, 3.73, 11.84], [2.69, 0.44, 12.14], [6.09, 6.48, 12.16], [3.45, 3.97, 12.34], [6.65, 8.0, 12.36], [3.66, 13.58, 12.41], [9.2, 12.61, 12.6], [7.94, 11.57, 12.65], [2.07, 4.77, 12.69], [0.8, 3.73, 12.75], [6.35, 2.75, 12.93], [3.35, 8.34, 12.98], [6.56, 12.37, 13.0], [3.91, 9.85, 13.19], [6.62, 1.16, 13.21], [2.35, 12.62, 13.5], [2.55, 1.25, 13.55], [4.95, 4.0, 13.57], [5.65, 5.82, 13.59], [8.21, 10.37, 13.72], [2.72, 10.75, 13.86], [0.92, 2.22, 13.98], [8.05, 0.97, 13.99], [6.87, 9.0, 14.02], [5.45, 0.52, 14.14], [2.29, 5.44, 14.17], [5.16, 9.88, 14.24], [2.77, 7.29, 14.51], [6.18, 13.38, 14.61], [1.18, 10.06, 14.82], [3.9, 1.41, 14.92], [2.21, 13.56, 15.2], [4.38, 3.26, 15.27], [1.22, 8.18, 15.3], [9.1, 14.44, 15.41], [7.23, 7.73, 15.45], [5.75, 6.48, 15.45], [4.64, 12.69, 15.57], [7.77, 13.06, 15.71], [1.02, 2.88, 15.84], [1.72, 4.71, 15.86], [4.12, 7.45, 15.89], [5.02, 10.82, 15.93], [8.66, 7.54, 16.23], [3.45, 13.59, 16.25], [0.81, 11.07, 16.43], [3.32, 0.36, 16.45], [0.32, 5.95, 16.5], [5.87, 4.97, 16.69], [4.6, 3.93, 16.74], [8.04, 11.87, 16.78], [6.77, 10.83, 16.84], [3.71, 9.85, 17.02], [8.63, 0.7, 17.07], [3.22, 4.73, 17.09], [0.58, 2.22, 17.28], [3.98, 8.26, 17.3], [7.63, 4.98, 17.59], [8.52, 8.35, 17.64], [2.31, 11.1, 17.66], [3.01, 12.93, 17.68], [4.88, 2.74, 17.81], [8.0, 3.12, 17.95], [6.89, 9.32, 18.07], [5.41, 8.07, 18.08], [3.54, 1.36, 18.11], [2.81, 7.62, 18.23], [8.26, 12.55, 18.26], [1.82, 2.24, 18.33], [8.74, 14.39, 18.6], [2.85, 5.74, 18.7], [6.46, 2.43, 18.91], [1.26, 8.51, 19.01], [7.48, 5.93, 19.29], [1.74, 10.36, 19.36], [6.5, 0.54, 19.39], [5.77, 6.8, 19.5], [3.9, 0.1, 19.54], [3.11, 13.59, 19.54], [1.31, 5.05, 19.66], [4.43, 5.43, 19.8], [6.99, 9.98, 19.93], [7.69, 11.81, 19.95], [1.49, 14.56, 19.98], [1.68, 3.19, 20.02], [6.02, 14.64, 20.32], [8.73, 5.95, 20.34], [6.08, 3.44, 20.52], [0.68, 7.46, 20.54], [6.29, 13.05, 20.59], [3.23, 12.07, 20.78], [1.97, 11.04, 20.83], [4.7, 4.23, 20.87], [3.44, 3.2, 20.92], [0.38, 2.22, 21.11], [5.99, 7.81, 21.16], [0.59, 11.83, 21.18], [6.55, 9.32, 21.35], [0.62, 0.63, 21.38], [5.01, 12.02, 21.64], [5.24, 0.72, 21.72], [7.55, 3.45, 21.84], [8.27, 5.3, 21.79], [2.26, 9.82, 21.87], [5.32, 10.18, 21.98], [3.56, 1.6, 22.02], [2.07, 0.39, 22.09], [0.87, 8.52, 22.21], [8.06, 0.04, 22.35], [4.94, 4.91, 22.32], [7.81, 9.45, 22.38], [5.56, 6.69, 22.76], [8.84, 12.88, 22.8], [3.87, 9.29, 22.89], [6.51, 0.97, 23.18], [4.94, 13.05, 23.28], [6.82, 2.88, 23.6], [3.79, 7.37, 23.28], [3.14, 13.74, 23.34], [1.2, 7.33, 23.72], [8.38, 6.02, 23.63], [7.37, 12.34, 23.97], [1.87, 12.36, 23.77], [3.68, 2.14, 23.87], [4.04, 4.02, 23.8], [6.91, 7.25, 24.08], [7.79, 10.46, 24.06], [2.62, 6.69, 24.2], [6.03, 13.13, 24.48], [3.56, 10.31, 24.48], [6.52, 14.69, 24.71], [2.47, 5.07, 24.24], [8.15, 4.71, 25.03], [6.77, 3.84, 24.96], [2.18, 11.11, 24.78], [0.97, 10.06, 24.73], [6.25, 9.69, 24.92], [3.19, 14.73, 25.0], [5.47, 4.84, 24.89], [2.72, 1.6, 25.11], [6.78, 8.22, 25.38], [1.31, 4.18, 25.82], [2.86, 7.09, 25.77], [4.84, 10.51, 25.97], [5.31, 12.52, 25.83], [6.5, 2.93, 26.27], [1.36, 2.39, 25.25], [1.44, 8.55, 25.98], [8.12, 8.47, 26.27], [5.6, 1.18, 26.15], [5.65, 7.65, 26.38], [2.46, 11.64, 26.3], [3.74, 1.83, 26.39], [3.47, 13.38, 26.32], [4.63, 6.02, 26.16], [2.19, 7.74, 39.22], [1.68, 5.46, 38.79], [0.55, 7.58, 39.0], [8.65, 8.53, 37.14], [2.21, 7.69, 36.8], [1.09, 9.78, 36.47], [1.21, 6.36, 35.07], [8.7, 8.44, 34.73], [2.28, 7.58, 34.38], [1.75, 8.55, 32.98], [1.29, 6.23, 32.63], [8.78, 8.3, 32.26], [2.93, 6.36, 30.86], [1.81, 8.46, 30.51], [1.34, 6.13, 30.19], [0.83, 7.07, 28.59], [2.98, 6.26, 28.53], [1.87, 8.36, 28.14], [1.53, 12.16, 39.22], [1.03, 9.88, 38.79], [8.51, 12.0, 39.0], [8.0, 12.95, 37.14], [1.56, 12.11, 36.8], [9.05, 14.2, 36.47], [0.56, 10.78, 35.07], [8.05, 12.86, 34.73], [1.62, 12.0, 34.38], [1.1, 12.97, 32.98], [0.64, 10.63, 32.64], [8.12, 12.72, 32.28], [2.28, 10.76, 30.85], [1.15, 12.86, 30.59], [0.69, 10.53, 30.15], [8.78, 11.52, 28.3], [2.33, 10.74, 28.42], [1.19, 12.84, 28.21], [0.18, 1.84, 39.22], [8.99, 14.3, 38.79], [7.16, 1.68, 39.0], [6.65, 2.63, 37.14], [0.21, 1.8, 36.8], [7.7, 3.88, 36.47], [7.82, 0.46, 35.07], [6.7, 2.55, 34.73], [0.27, 1.69, 34.38], [8.36, 2.65, 32.98], [7.89, 0.32, 32.64], [6.77, 2.41, 32.28], [0.94, 0.47, 30.9], [8.42, 2.55, 30.58], [7.95, 0.24, 30.22], [7.46, 1.17, 28.57], [1.0, 0.36, 28.59], [8.49, 2.44, 28.19], [8.14, 6.27, 39.22], [7.64, 3.99, 38.79], [6.5, 6.1, 39.0], [5.99, 7.05, 37.14], [8.17, 6.22, 36.8], [7.05, 8.31, 36.47], [7.17, 4.88, 35.07], [6.05, 6.97, 34.73], [8.23, 6.11, 34.38], [7.71, 7.08, 32.98], [7.24, 4.74, 32.64], [6.12, 6.82, 32.27], [0.28, 4.87, 30.86], [7.76, 6.96, 30.58], [7.27, 4.63, 30.18], [6.79, 5.57, 28.42], [0.35, 4.76, 28.56], [7.83, 6.83, 28.21], [7.49, 10.69, 39.22], [6.99, 8.41, 38.79], [5.85, 10.52, 39.0], [5.34, 11.48, 37.14], [7.51, 10.64, 36.8], [6.39, 12.73, 36.47], [6.51, 9.3, 35.07], [5.39, 11.39, 34.73], [7.58, 10.53, 34.38], [7.06, 11.5, 32.98], [6.59, 9.16, 32.62], [5.48, 11.24, 32.26], [8.25, 9.29, 30.84], [7.13, 11.37, 30.55], [6.66, 9.06, 30.16], [6.14, 10.03, 28.49], [8.27, 9.17, 28.41], [7.16, 11.32, 28.13], [6.14, 0.37, 39.22], [6.33, 12.83, 38.79], [4.5, 0.21, 39.0], [3.99, 1.16, 37.14], [6.16, 0.32, 36.8], [5.05, 2.41, 36.47], [5.86, 13.72, 35.07], [4.04, 1.07, 34.73], [6.23, 0.21, 34.38], [5.71, 1.18, 32.98], [5.94, 13.58, 32.64], [4.13, 0.94, 32.27], [7.59, 13.71, 30.88], [5.76, 1.08, 30.55], [5.99, 13.48, 30.21], [5.48, 14.44, 28.66], [7.67, 13.59, 28.58], [5.86, 0.91, 28.21], [5.49, 4.79, 39.22], [4.98, 2.51, 38.79], [3.85, 4.63, 39.0], [3.34, 5.58, 37.14], [5.51, 4.74, 36.8], [4.39, 6.83, 36.47], [4.51, 3.41, 35.07], [3.39, 5.49, 34.73], [5.58, 4.63, 34.38], [5.06, 5.6, 32.98], [4.6, 3.27, 32.64], [3.48, 5.35, 32.26], [6.23, 3.4, 30.86], [5.1, 5.49, 30.51], [4.64, 3.16, 30.16], [4.1, 4.1, 28.54], [6.33, 3.27, 28.42], [5.15, 5.36, 28.13], [4.84, 9.21, 39.22], [4.33, 6.93, 38.79], [3.2, 9.05, 39.0], [2.69, 10.0, 37.14], [4.86, 9.17, 36.8], [3.74, 11.25, 36.47], [3.86, 7.83, 35.07], [2.74, 9.92, 34.73], [4.93, 9.05, 34.38], [4.41, 10.02, 32.98], [3.94, 7.69, 32.63], [2.83, 9.77, 32.25], [5.59, 7.82, 30.87], [4.47, 9.92, 30.49], [4.0, 7.6, 30.16], [3.48, 8.58, 28.54], [5.66, 7.71, 28.47], [4.52, 9.85, 28.07], [4.19, 13.63, 39.22], [3.68, 11.35, 38.79], [2.55, 13.47, 39.0], [2.04, 14.42, 37.14], [4.21, 13.59, 36.8], [2.39, 0.94, 36.47], [3.21, 12.25, 35.07], [2.09, 14.34, 34.73], [4.28, 13.48, 34.38], [3.76, 14.44, 32.98], [3.29, 12.11, 32.63], [2.17, 14.19, 32.28], [4.94, 12.24, 30.88], [3.81, 14.33, 30.55], [3.34, 12.0, 30.18], [2.8, 12.99, 28.72], [5.03, 12.15, 28.54], [3.86, 14.23, 28.21], [2.84, 3.32, 39.22], [2.33, 1.04, 38.79], [1.2, 3.16, 39.0], [0.69, 4.11, 37.14], [2.86, 3.27, 36.8], [1.74, 5.36, 36.47], [1.86, 1.93, 35.07], [0.74, 4.02, 34.73], [2.93, 3.16, 34.38], [2.41, 4.13, 32.98], [1.94, 1.79, 32.65], [0.82, 3.89, 32.27], [3.59, 1.93, 30.89], [2.47, 4.02, 30.56], [2.01, 1.72, 30.2], [1.48, 2.65, 28.54], [3.64, 1.83, 28.44], [2.47, 3.95, 28.07]], "largest_force_eV_per_A": 0.048}, "notes_on_the_results": {"warnings": ["Zn₂SiO₄'s bare levels, and so the dipole, are those of its partly filled plane, and may be far from a real surface's. So may the line-up, where the crystals hardly bond.", "The joined cell has rearranged, moving an atom of Zn in Zn₂SiO₄ by 1.4 Å, and another search could end elsewhere.", "Alone, the slab of Zn₂SiO₄ has rearranged, moving an atom of Zn by 1.6 Å, much as in the joined cell. Its bare levels are that slab's, and the work is measured against it."]}, "run_times": ["structure search with the learned potential PET-MAD and D3 (390 atoms): 1,362 s on 16 vCPUs (AMD EPYC).", "r²SCAN+rVV10 potentials and edges of a bulk crystal in our DFT code (42 atoms): 16 s on 16 vCPUs (Intel Xeon).", "HSE06 band edges of a bulk crystal in our DFT code (42 atoms): 19 s on 60 vCPUs (AMD EPYC).", "r²SCAN+rVV10 relaxation of a slab in our DFT code, 3 runs (180 to 390 atoms): 342 to 1,686 s each on 16 vCPUs (Intel Xeon).", "r²SCAN+rVV10 single point of a slab in our DFT code (390 atoms): 311 s on 60 vCPUs (AMD EPYC).", "r²SCAN+rVV10 single point of a slab in our DFT code, 2 runs (180 to 210 atoms): 134 to 383 s each on 16 vCPUs (Intel Xeon)."]}